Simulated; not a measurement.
{"formula": "Fr2SnAs2S6", "space_group": "P-3m1", "property": "Bader charges", "method": {"name": "r²SCAN+rVV10, with Bader's analysis of the density", "program": "our DFT code", "known_error": "In our tests on over 100 crystals, our DFT code's and VASP's mean charges of an element differed by 0.01 e in the median, and by about 0.3 e at most, in perchlorates, where our DFT code's match a calculation with all the electrons."}, "notes": ["A Bader charge is not an oxidation state: in a salt it's usually smaller, and in an alloy it also counts how the atoms share the space.", "Our own script averages the atoms' charges, and gives any maximum of the density on a bond between two like atoms of a non-metal or metalloid to those atoms.", "The values leave out spin–orbit coupling.", "The remaining notes are on the crystal's structure and ground state.", "Nearly all the compounds of Fr from which the hull is built are copies of like elements' compounds, so a missing competing phase is likelier than usual."], "caution": "The crystal's structure or ground state is in some doubt; see the notes after the results.", "structure": {"cell": {"a": 6.795, "c": 7.975}, "sites": [["Fr", "2d", "1/3", "2/3", 0.3933], ["Sn", "1a", 0, 0, 0], ["As", "2d", "1/3", "2/3", 0.932], ["S", "6i", 0.1677, 0.8323, 0.7912]], "relaxed_in": "r²SCAN+rVV10", "starting_structure": "a guess, made by putting other elements into another crystal's structure, with its cell estimated from like compounds, by learned potentials and a fit to DFT's volumes"}, "values": {"mean_charges_e": {"Fr": 0.83, "Sn": 1.67, "As": 0.83, "S": -0.83}, "mean_basin_volumes_Å3": {"Fr": 40.0, "Sn": 15.2, "As": 20.8, "S": 29.5}}, "ground_state": {"method": "r²SCAN+rVV10", "program": "our DFT code", "energy_above_hull_meV_per_atom": 0, "magnetic_order": "none"}, "notes_on_the_results": {"notes": ["The remaining notes are on the crystal's structure and ground state.", "At its size, the gap in r²SCAN+rVV10 is typically 20 to 40% too narrow, by our tests, and can be under half the real one."]}, "run_times": {"this_property": ["Our DFT code, r²SCAN+rVV10 single point with Bader charges (11 atoms, 144 k-points): 40 s on 4 vCPUs (Intel Xeon)."]}}